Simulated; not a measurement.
{"material": "P6/mmm LaZn₅(10-10) on F-43m AlAs(110)", "family": "metals on semiconductors and insulators", "design": {"substrate": "AlAs", "film": "LaZn5", "fit": 1}, "method": "One abrupt interface between two stoichiometric slabs in vacuum, at 0 K, with the film strained to the substrate. Indices are on the axes of each space group's standard setting. Each crystal was relaxed beforehand in r²SCAN+rVV10 in VASP. The learned potential PET-MAD ranked its faces and endings, and with D3 chose the arrangement, and but for magnetic metals and some other magnets set the film's thinning and inner displacements and each slab's far face, which DFT holds as they are. r²SCAN+rVV10 in our DFT code (PAW, 480 eV, dipole correction) relaxed up to 6 Å on each side of the interface, and the same atoms of each slab alone, for up to three pairs of endings. The values are those of the pair with the highest work of separation less the cost of its two cuts, which is the potential's less what the bare slabs gain in DFT. Band edges are those of the unstrained bulk crystals in HSE06, plus any spin–orbit shift from r²SCAN in VASP, lined up by the atoms' potentials in each slab's middle, and followed to the interface along any field there.", "check_against_measurements": {"summary": "The barriers were compared with published measurements on 249 pairs, whatever face was measured and with a pair's two barriers related by its measured gap, and were 0.45 eV off for electrons and 0.53 for holes (root mean square), with the largest misses on wide gaps. Their differences between two substrates under one metal beat predicting none, though for electrons only narrowly without the gaps of over 5 eV, but those between two metals on one substrate didn't: they were 0.44 eV off against 0.38, though 70% of those measured at 0.2 eV or more had the right sign. The works were compared with those of 62 pairs, mostly from liquid drops on ceramics or glass and then raised by 28% (the median by which the solid metals' calculated surface energies exceed their liquids' measured surface tensions), and were 0.76 J/m² too high on average, most of all on nitrides, SiC and diamond, and their differences were worse than predicting none (1.04 against 0.54 J/m²). The dipole is unchecked. Where two metals' barriers were calculated to differ by 0.65 eV or more, the measured difference was typically a third of that, so a ranking of metals is the calculation's, and may not hold in real contacts. The 25 electron barriers that were calculated at 0.6 eV or less, with 1.5 eV or more for holes, were 0.5 eV too low on average. About a fifth of the library was added after this comparison: most of its magnets, ordered alloys and semimetals, every crystal of over 24 atoms, and those with Pr, Nd or a noble gas. Eleven electron barriers with those metals, seven of them Cr's, were then 0.77 eV off, or 0.43 without Cr on BN, which was 2.2 eV too low. Three more were stopped unfinished.", "properties": {"electron barrier": {"bar": "missed, with an error in a change of substrate of 0.63 eV, against a bar of 0.40 and 1.31 for predicting no change", "least_change_taken_as_resolved": "0.65 eV"}, "hole barrier": {"bar": "missed, with an error in a change of substrate of 0.80 eV, against a bar of 0.40 and 1.71 for predicting no change", "least_change_taken_as_resolved": "0.8 eV"}}, "failed": {"a barrier's change between two metals on one substrate": "an error of 0.44 eV, against a bar of 0.40 and 0.38 for predicting no change", "work of separation": "an error in a change of 1.04 J/m², against a bar of 0.45 and 0.54 for predicting no change"}}, "known_limit": "Against measurements of liquid metals on crystals with a gap, this method's works of separation did worse than predicting no change. They are those of ideal, clean faces, and can be many times the measured ones, above all on diamond, SiC and nitrides. Our DFT code often warns that a k-mesh, which is shifted off Γ, lacks the crystal's symmetry. For 107 bulk crystals with that warning, the HSE06 gaps were within 0.1 eV of VASP's. Its effect on the slabs is untested.", "warnings": ["Nothing tests how far the two crystals would react in time, or whether this interface could be grown. Other faces, endings or oxygen contents can give very different values."], "substrate": {"formula": "AlAs", "space_group": "F-43m", "lattice_lengths_A": [5.667, 5.667, 5.667], "face": "(110)", "cells_in_the_ending": 1, "outer_planes_before_relaxing": "AlAs, AlAs at 2.0 Å", "on_the_relaxed_bare_face": "each element's outermost atom lies at a depth of 0.0 Å for As and 0.7 Å for Al", "hse06_gap_eV": 1.98, "r2scan_rvv10_gap_without_spin_orbit_coupling_eV": 1.76, "spin_orbit_coupling_included": true, "bare_ionisation_energy_eV": 5.74, "bare_electron_affinity_eV": 3.76}, "film": {"formula": "LaZn5", "space_group": "P6/mmm", "lattice_lengths_A": [5.41, 5.41, 4.183], "face": "(10-10)", "cells_in_the_ending": 1, "outer_planes_before_relaxing": "LaZn, Zn at 1.6 Å, Zn₂ at 2.3 Å", "on_the_relaxed_bare_face": "each element's outermost atom lies at a depth of 0.0 Å for Zn and 0.1 Å for La", "note": "The lattice lengths are the unstrained crystal's, and the bare levels the strained film's.", "bare_work_function_eV": 3.2}, "fit": "1 cell of LaZn₅(10-10) on 1 of AlAs(110), with [0001] along [1-10], in 22.7 Å² and 36 atoms; the film is strained by +4.8% and −4.2% in the plane and +0.4% along its normal", "values": {"electron_barrier_eV": 0.64, "hole_barrier_eV": 1.34, "work_of_separation_J_per_m2": 1.84, "shortest_distance_across_A": 2.71, "interface_dipole_eV": -1.21}, "standard_errors": {"work_of_separation_J_per_m2": 0.04, "electron_barrier_eV": 0.1, "hole_barrier_eV": 0.1, "interface_dipole_eV": 0.31, "shortest_distance_across_A": 0.09}, "definitions": {"electron_barrier_eV": "The substrate's conduction edge less the Fermi level.", "hole_barrier_eV": "The Fermi level less the substrate's valence edge.", "work_of_separation_J_per_m2": "The energy to part the interface into two relaxed slabs, with the film still strained.", "shortest_distance_across_A": "The shortest distance between an atom of the substrate and one of the film.", "interface_dipole_eV": "How far joining raises the film's levels against the substrate's, from where a common vacuum level puts them.", "standard_errors": "Rough allowances for tied endings, a field in a slab, charge in r²SCAN's bands or a semimetal's gap on the k-mesh. They aren't statistical, and leave out the method's own error."}, "search": ["the learned potential PET-MAD, with D3's dispersion, relaxed 30 placings of 3 pairs of endings, and has a work of separation of 2.07 J/m² for this one", "AlAs ends, before relaxing and in one cell of its face, in AlAs, AlAs at 2.0 Å", "LaZn₅ ends, before relaxing and in one cell of its face, in LaZn, Zn at 1.6 Å, Zn₂ at 2.3 Å"], "other_endings": ["in the same DFT with LaZn₅ ending in Zn, LaZn at 1.6 Å, which ranks 0.00 J/m² behind: electron barrier 0.85 eV, hole barrier 1.13 eV, dipole −0.59 eV and work of separation 1.92 J/m², with a bare work function of 4.02 eV for LaZn₅ and Zn–As nearest across (its joined cell's furthest atom, of Al, moved 0.32 Å)", "in the same DFT with LaZn₅ ending in Zn, Zn₂ at 0.8 Å, Zn at 1.6 Å, which ranks 0.38 J/m² behind: electron barrier 1.16 eV, hole barrier 0.82 eV, dipole −0.64 eV and work of separation 1.46 J/m², with a bare work function of 4.29 eV for LaZn₅ and Zn–As nearest across (its joined cell's furthest atom, of Zn, moved 0.23 Å)", "another pair of endings ties with the first, in this ranking or in the potential's alone, so its values could have come first"], "bonding": "shortest distance across 2.71 Å (Zn–As, the film's atom first); contacts within 1.17 times their covalent radii and 0.7 Å of both atoms' shortest: Zn–As 4.4 per nm² at 2.71 Å, Zn–Al 8.8 per nm² at 2.75 Å, La–As 8.8 per nm² at 3.10 Å, La–Al 8.8 per nm² at 3.35–3.41 Å", "structure": {"cell_A": [[4.007, 0.0, 0.0], [0.0, 5.667, 0.0], [0.0, 0.0, 44.8]], "symbols": "Al As Al As Al As Al As Al As Al As Al As Al As Al As Zn Zn Zn Zn La Zn Zn Zn Zn Zn La Zn Zn Zn Zn Zn La Zn", "substrate_atoms": 18, "positions_from_the_learned_potential_A": [[4.0, 5.24, 7.88], [2.0, 4.08, 7.2], [2.0, 2.85, 9.32], [4.01, 1.43, 9.43], [0.0, 5.65, 11.43], [2.0, 4.22, 11.39], [2.0, 2.83, 13.42], [0.0, 1.42, 13.42], [0.0, 0.0, 15.42], [2.0, 4.25, 15.42], [2.0, 2.83, 17.42], [0.0, 1.42, 17.42], [4.01, 0.01, 19.42], [2.0, 4.27, 19.41], [2.0, 2.83, 21.36], [4.0, 1.42, 21.47], [4.0, 0.06, 23.54], [2.0, 4.16, 23.4], [4.0, 2.95, 37.6], [2.0, 1.63, 36.78], [2.0, 4.28, 36.78], [4.0, 0.12, 36.38], [4.01, 2.96, 34.56], [2.0, 0.12, 34.63], [4.0, 0.12, 33.06], [2.0, 4.37, 32.29], [2.0, 1.54, 32.29], [4.0, 2.96, 31.49], [4.01, 0.12, 29.96], [2.0, 2.96, 29.97], [4.0, 2.95, 28.45], [2.0, 1.52, 27.68], [2.0, 4.32, 27.6], [4.0, 0.02, 26.85], [4.0, 2.88, 25.31], [2.0, 0.35, 25.33]], "relaxed_positions_A": [[4.0, 5.24, 7.88], [2.0, 4.08, 7.2], [2.0, 2.85, 9.32], [4.01, 1.43, 9.43], [0.0, 5.65, 11.43], [2.0, 4.22, 11.39], [2.0, 2.83, 13.42], [0.0, 1.42, 13.42], [0.0, 0.0, 15.42], [2.0, 4.25, 15.42], [2.0, 2.83, 17.42], [0.0, 1.42, 17.42], [4.01, -0.01, 19.43], [2.0, 4.25, 19.41], [2.0, 2.82, 21.38], [4.01, 1.41, 21.44], [4.0, 0.1, 23.54], [2.0, 4.18, 23.4], [4.0, 3.0, 37.73], [1.99, 1.68, 36.9], [1.99, 4.33, 36.9], [4.0, 0.17, 36.51], [4.01, 3.01, 34.68], [2.0, 0.17, 34.75], [4.0, 0.17, 33.18], [2.0, 4.42, 32.41], [2.0, 1.6, 32.41], [4.0, 3.01, 31.61], [4.0, 0.17, 30.06], [2.0, 2.96, 30.06], [4.0, 3.01, 28.57], [2.0, 1.52, 27.76], [2.0, 4.33, 27.64], [4.0, 0.02, 26.96], [4.0, 2.9, 25.38], [2.0, 0.32, 25.41]], "largest_force_eV_per_A": 0.016}, "run_times": ["structure search with the learned potential PET-MAD and D3 (36 atoms): 106 s on 16 vCPUs (Intel Xeon).", "r²SCAN+rVV10 potentials and edges of a bulk crystal in our DFT code (2 atoms): 4 s on 16 vCPUs (AMD EPYC).", "HSE06 band edges of a bulk crystal in our DFT code (2 atoms): 6 s on 16 vCPUs (AMD EPYC).", "r²SCAN+rVV10 relaxation of a slab in our DFT code, 7 runs (18 to 36 atoms): 21 to 62 s each on 16 vCPUs (AMD EPYC).", "r²SCAN+rVV10 single point of a slab in our DFT code, 7 runs (18 to 36 atoms): 13 to 40 s each on 16 vCPUs (AMD EPYC)."]}